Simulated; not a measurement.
{"formula": "FrBe4As3", "space_group": "P4/mmm", "property": "Bader charges", "method": {"name": "r²SCAN, with Bader's analysis of the density", "program": "our DFT code", "known_error": "In our tests on over 100 crystals, our DFT code's and VASP's mean charges of an element differed by 0.01 e in the median, and by about 0.3 e at most, in perchlorates, where our DFT code's match a calculation with all the electrons."}, "notes": ["Sites are numbered by element in the order of the structure's list, and are given only where an element's atoms differ by 0.05 e or more.", "A Bader charge is not an oxidation state: in a salt it's usually smaller, and in an alloy it also counts how the atoms share the space.", "Our own script averages the atoms' charges, and gives any maximum of the density on a bond between two like atoms of a non-metal or metalloid to those atoms.", "The values leave out spin–orbit coupling.", "The remaining notes are on the crystal's structure and ground state.", "Nearly all the compounds of Fr from which the hull is built are copies of like elements' compounds, so a missing competing phase is likelier than usual.", "With spin–orbit coupling a gap in r²SCAN is usually too narrow, so it needn't be nearer the real one than the gap without."], "structure": {"cell": {"a": 3.822, "c": 10.551}, "sites": [["Fr", "1a", 0, 0, 0], ["Be", "4i", 0, 0.5, 0.3614], ["As", "1b", 0, 0, 0.5], ["As", "2h", 0.5, 0.5, 0.2473]], "relaxed_in": "r²SCAN", "starting_structure": "a guess, made by putting other elements into another crystal's structure, with its cell estimated from like compounds, by learned potentials and a fit to DFT's volumes"}, "values": {"mean_charges_e": {"Fr": 0.76, "Be": 1.58, "As": -2.37}, "charges_of_unlike_sites_e": {"As1": -2.48, "As2": -2.31}, "mean_basin_volumes_Å3": {"Fr": 36.5, "Be": 2.7, "As": 35.6}}, "ground_state": {"method": "r²SCAN", "program": "our DFT code", "energy_above_hull_meV_per_atom": 0, "magnetic_order": "none"}, "notes_on_the_results": {"notes": ["The remaining notes are on the crystal's structure and ground state.", "At its size, the gap in r²SCAN is typically 20 to 40% too narrow, by our tests, and can be under half the real one."]}, "run_times": {"this_property": ["Our DFT code, r²SCAN single point with Bader charges (8 atoms, 256 k-points): 14 s on 4 vCPUs (AMD EPYC)."]}}